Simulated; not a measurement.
{"reaction": "RhF6 + HI → RhF5I + HF", "what": "Protolysis in the gas: the I of HI takes the place of F on Rh, and that leaves with its H.", "about": "One reaction of two uncharged molecules in the gas. The first is a precursor for atomic layer or chemical vapour deposition, a fragment of one or the product of its earlier exchanges, and the other a co-reactant, etchant, by-product or radical that it may meet. Such reactions run where doses overlap, and are only analogues of those on a surface. The reaction was listed by rule, so the same pair may react faster in another way, and its molecules may never have been made. Each is taken as a monomer, though some, such as BH3 and many of Al's, dimerise. Formulas show which atoms are joined, and no multiple bonds.", "method": {"program": "PySCF 2.15.1, in Gaussian basis sets with density fitting. Elements beyond Kr have scalar-relativistic core potentials, and lighter ones no relativity.", "search": "The learned potential OrbMol-v2 searched each molecule's shapes, conformers and spins. It sought the path from random guesses with the bonds half made, and by drawing the free molecules together, and followed each saddle down on both sides. Isomers of one complex are taken to interconvert freely.", "structures": "The lowest few forms of each molecule and the lowest path's saddles were relaxed in ωB97X-D3(BJ), in def2-TZVP with def2-SVP on C and H. So were that path's intermediates, and the reactants' complex and the deepest one where the potential binds them by over 34 kJ/mol, in one whole spin. That functional also gave the harmonic vibrations (by finite differences), the dipoles, the Mayer bond orders and the Hirshfeld charges, whose free atoms are spherical, spin-restricted Hartree–Fock ones.", "energies": "Single points on those structures in def2-TZVPD, with no counterpoise correction. ωB97M-V is the main method, and each molecule has the spin that is lowest in it. Open shells are unrestricted, and so is a singlet saddle, pair's complex or molecule with a partly filled d shell, where ωB97X-D3(BJ) finds that lower. Those states were tested for stability only in that functional, from which the others start. The d⁰ molecules of Cr, Ru and Os were tested too, unless a doubt says otherwise, but are taken as open shells only where all four functionals prefer that by 8 kJ/mol or more, since exact exchange favours it. Other singlet molecules are restricted and untested. r²SCAN has no exact exchange, and usually puts barriers too low. Spin–orbit coupling is left out, but for the levels of free O, OH and halogen atoms, which are from separate first-order PBE0 runs in our DFT code.", "thermal_terms": "Ideal gases at 1 bar, of rigid rotors with unscaled harmonic vibrations, each in one conformer. The entropy of modes under about 100 cm⁻¹ is damped by Grimme's formula. All the methods share these terms.", "rates": "Transition-state theory from the free reactants over each saddle, with Eckart's tunnelling. That is in series with their meeting, as hard spheres 5 Å across, and with the products' parting, by detailed balance with such a meeting (or for a single product, with its falling apart at kT/h). They're forward rates, in the limit of high pressure, with any complex in a steady state. An error of 10 kJ/mol changes one eightfold at 300 °C. The shared entropies' error can be tenfold too, and isn't in the spread."}, "known_errors": ["Against measurements on small molecules, ωB97M-V missed three of our five marks. Its reaction enthalpies are off by 7 kJ/mol on average (8%) in 27 cases with no transition metal, which passed, and by 20 (24%) in 14 with one, which missed. Its 16 rates of abstraction are off threefold on average, which passed. Its 12 other rates are off twentyfold, and their changes between like cases by 106%, which missed. The worst are its only two of transition metals: Ti(NMe2)4 with NH3 is ten million times too slow, for no known reason, and Fe(CO)4 with H2, which changes spin, 20,000 times too fast. Its 20 activation energies are off by 7 kJ/mol (42%), which missed. In that order CCSD(T), which lacks that Ti case, is off by 6%, 16%, elevenfold, eightfold and 21%. Four more cases have no calculated rate. Nearly all the rates are of silanes and germanes, and none is of Mo, W, Ru, Rh or Ir, nor of an exchange between centres, a silylation, an addition to an oxo or a transfer of O.", "In 47 random cases with a rate, most of them small, a separate search from other random starts gave one over ten times higher in 1 (2%), by 300,000 times, and over ten times lower in 2.", "DFT refines only the potential's lowest saddle for a stage, unless that fails. "], "molecules": {"RhF6": {"spin": "quartet", "reacting_bonds": ["Rh–F 1.81 Å, order 0.90"], "charges_e": ["Rh +1.05"], "dipole_D": 0.0, "symmetry_number": 24}, "HI": {"spin": "singlet", "reacting_bonds": ["H–I 1.61 Å, order 0.99"], "dipole_D": 0.51, "symmetry_number": 1}, "RhF5I": {"spin": "doublet", "other_spins_over_it_kJ_mol": {"quartet": {"ωB97M-V": 0.1, "PW6B95-D3(BJ)": -0.7, "PBE0-D3(BJ)": -1.1, "r²SCAN-D4": -15.2}}, "reacting_bonds": ["Rh–I 2.68 Å, order 0.68"], "charges_e": ["Rh +0.81"], "dipole_D": 6.47, "symmetry_number": 4}, "HF": {"spin": "singlet", "reacting_bonds": ["H–F 0.93 Å, order 0.97"], "dipole_D": 1.9, "symmetry_number": 1}}, "reaction_enthalpy_at_298_K_kJ_mol": {"ωB97M-V": -192.3, "PW6B95-D3(BJ)": -168.3, "PBE0-D3(BJ)": -152.7, "r²SCAN-D4": -81.8, "range": "110.5 kJ/mol, 74% of their mean size", "signs": "agree"}, "of_which_zero_point_kJ_mol": 3.4, "reaction_entropy_at_298_K_J_mol_K": 16.3, "ωB97M-V_reaction_free_energy_at_1_bar_kJ_mol": {"100 °C": -198.0, "200 °C": -199.2, "300 °C": -200.3, "400 °C": -201.3}, "paths": [{"whole_spin": "doublet", "tries": 240, "path": "None was found, which doesn't show that the reaction is slow."}, {"whole_spin": "quartet", "tries": 192, "path": "The lowest found. A lower one may exist.", "stages": [{"no_barrier": "On the potential the free reactants can fall together into an intermediate with no barrier. ωB97X-D3(BJ) single points at 17 places on that approach, from -23 to -201 kJ/mol over those molecules in their lowest spins, show none over 4 kJ/mol, though one between two of them wouldn't show, and that functional and basis tend to bind more than ωB97M-V does."}, {"saddle_between": "an intermediate that of the reacting bonds has only the old Rh–F and the new H–F and the products' complex, by descents in DFT", "imaginary_mode_cm-1": "104i", "enthalpy_over_the_free_reactants_at_298_K_kJ_mol": {"ωB97M-V": -165.2, "PW6B95-D3(BJ)": -143.0, "PBE0-D3(BJ)": -120.5, "r²SCAN-D4": -62.1, "range": "103.1 kJ/mol, 84% of their mean size", "signs": "agree"}, "of_which_zero_point_kJ_mol": 10.2, "entropy_at_298_K_J_mol_K": -106.2, "parting": ["Rh–F 2.51 Å, order 0.23", "H–I 4.08 Å, order 0.00"], "forming": ["Rh–I 3.40 Å, order 0.22", "H–F 0.95 Å, order 0.89"], "charge_on_the_first_reactants_atoms_e": -0.25, "spin_on_them": 2.06, "structure_Å": "Rh 0.00 0.00 0.00; F -0.24 -1.73 -0.65; F -0.64 0.69 -1.53; F -1.59 -0.17 0.82; F 1.00 -0.63 1.36; F 2.10 1.22 -0.62; F 0.15 1.74 0.71; I 2.18 -1.66 -2.01; H 1.72 1.91 -0.09"}], "lowest_complexes_found": [{"what": "an intermediate that of the reacting bonds has only the old Rh–F and the new H–F", "enthalpy_over_the_free_reactants_at_298_K_kJ_mol": {"ωB97M-V": -290.2, "PW6B95-D3(BJ)": -242.2, "PBE0-D3(BJ)": -209.1, "r²SCAN-D4": -112.7, "range": "177.5 kJ/mol, 83% of their mean size", "signs": "agree"}, "entropy_at_298_K_J_mol_K": -98.4, "parting": ["Rh–F 2.12 Å, order 0.34", "H–I 5.16 Å, order 0.00"], "forming": ["Rh–I 3.40 Å, order 0.02", "H–F 0.97 Å, order 0.83"], "other_bonds_between_the_two": ["F–I 2.46 Å, order 0.27", "F–I 2.42 Å, order 0.30"], "charge_on_the_first_reactants_atoms_e": -0.66, "spin_on_them": 1.38}, {"what": "the reactants' complex", "enthalpy_over_the_free_reactants_at_298_K_kJ_mol": {"ωB97M-V": -132.9, "PW6B95-D3(BJ)": -111.3, "PBE0-D3(BJ)": -94.1, "r²SCAN-D4": -49.2, "range": "83.7 kJ/mol, 86% of their mean size", "signs": "agree"}, "entropy_at_298_K_J_mol_K": -105.6, "parting": ["Rh–F 1.97 Å, order 0.46", "H–I 1.62 Å, order 0.96"], "forming": ["Rh–I 3.53 Å, order 0.00", "H–F 2.61 Å, order 0.00"], "other_bonds_between_the_two": ["F–I 2.39 Å, order 0.33", "F–I 2.63 Å, order 0.13"], "charge_on_the_first_reactants_atoms_e": -0.53, "spin_on_them": 2.25}]}], "rates": {"whole_spin": "quartet", "caution": "Some of these results are doubtful; see the notes after them.", "°C": [100, 200, 300, 400], "log10_rate_constant_cm3_per_molecule_and_s": {"ωB97M-V": [-9.6, -9.6, -9.5, -9.5], "PW6B95-D3(BJ)": [-9.6, -9.6, -9.5, -9.5], "PBE0-D3(BJ)": [-9.6, -9.6, -9.5, -9.5], "r²SCAN-D4": [-9.6, -9.6, -9.5, -9.5], "range": [0.0, 0.0, 0.0, 0.0]}, "ωB97M-V_log10_chance_per_collision": [0.0, 0.0, 0.0, 0.0], "ωB97M-V_limited_at_300_°C_by": "the reactants' meeting, so this is only a ceiling, and the need to line up can make the real rate far lower", "ωB97M-V_tunnelling_factor_at_the_highest_saddle": [1.0, 1.0, 1.0, 1.0], "notes_on_the_results": {"caution": ["The doublet path has no rate, and may lie lower."]}}, "doubts": ["Some of these results are doubtful; see the notes after them."], "notes_on_the_results": {"doubts": ["RhF5I mixes spins (⟨S²⟩ is 1.77 in ωB97M-V, for 0.75), so one determinant describes it poorly, and nothing was projected out.", "RhF5I is lower as a quartet in r²SCAN-D4 (15 kJ/mol), but every method's values are for the doublet.", "The rate is the quartet path's, which the products in their lowest spins can reach only by a change of spin. That crossing wasn't calculated, and can make it far slower, unless they can first form in that spin at little cost.", "Its highest saddle lies below the free reactants in electronic energy, where transition-state theory overstates the rate.", "The doublet path has no rate, and may lie lower."]}, "run_times": ["search over shapes, conformers and spins, with the learned potential OrbMol-v2, 4 runs (2 to 7 atoms): 7 to 31 s each on 4 vCPUs (AMD EPYC, Intel Xeon).", "ωB97X-D3(BJ) relaxations and vibrations, and single points in four functionals, in PySCF, 2 runs (7 atoms): 8,030 to 8,356 s each on 16 vCPUs (AMD EPYC).", "ωB97X-D3(BJ) relaxations and vibrations, and single points in four functionals, in PySCF, 2 runs (2 atoms): 10 to 11 s each on 4 vCPUs (AMD EPYC).", "search for a reaction's path, with the learned potential OrbMol-v2, 4 runs (9 atoms): 137 to 517 s each on 16 vCPUs (AMD EPYC).", "ωB97X-D3(BJ) single points along a path, in PySCF (9 atoms): 2,627 s on 8 vCPUs (AMD EPYC).", "ωB97X-D3(BJ) saddle search and vibrations, and single points in four functionals, in PySCF (9 atoms): 3,372 s on 8 vCPUs (AMD EPYC).", "ωB97X-D3(BJ) relaxation of a complex, its vibrations, and single points in four functionals, in PySCF, 2 runs (9 atoms): 1,613 to 1,980 s each on 8 vCPUs (AMD EPYC)."]}